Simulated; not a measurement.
{"property": "how strain changes a point defect's energies", "host": "bixbyite Sc2O3", "formula": "Sc2O3", "defect": "a vacancy of O paired with an interstitial H", "symbol": "v_O–H_i", "method": "Plane-wave PAW DFT, in a supercell of 160 sites with one k-point away from Γ, Gaussian smearing of 0.01 eV and no symmetry, at 0 K and without vibrations, dispersion or spin–orbit coupling. Each charge starts from its own lowest site, structure and spin, which a search of many sites, rebonded shapes and random moves had found in r²SCAN and HSE06, without strain and with an older build. HSE06 relaxed the atoms to 0.005 eV/Å without strain, and to 0.01 at each strain of the series. DD-r²SCAN and r²SCAN each moved the atoms again, without strain. Each method has its own lattice and elastic constants, and its cutoff's middle is 510 eV in HSE06, 570 eV in DD-r²SCAN and 570 eV in r²SCAN. DD-r²SCAN is a dielectric-dependent global hybrid on r²SCAN, whose 23.5% of exact exchange is the inverse of r²SCAN's optical permittivity. Each relaxed cell was searched for lower electronic states. A strained one starts from the unstrained structure and magnetic order, so another form may come lower under strain. Dipoles come from the stress less the perfect supercell's, averaged over the defect's own symmetry. Charged formation energies have Kumagai and Oba's correction, with r²SCAN's static permittivity and its slope in the strain. Their dipoles take the band edge's own slope, in place of the program's estimated offset.", "known_error": "Against measurements, and as a share of their mean size, HSE06 missed the volumes of 12 dopants in Si, Ge, GaAs and diamond by 20% on average, the pressure shifts of 16 levels in Si, Ge, GaAs and InP by 19%, and the traceless dipoles of 6 defects in Si and diamond by 26%, with every clear sign right. Most of those levels' shifts are largely the band's own. No other host was checked, and so no oxide or nitride.", "definitions": "Strain and stress are positive in tension. The conventional cell's a lies along x and its b in the plane of x and y, and tensors are listed as xx, yy, zz, yz, xz and xy. The elastic dipole is minus the formation energy's slope in the strain, with the atoms' chemical potentials fixed. The relaxation volume is that energy's slope in the pressure, where 1 Å³ is 6.24 meV/GPa. It's the crystal's change of volume at a fixed number of sites. An atom's listed neighbours are only its nearest, and may leave out bonds that are over about a tenth longer. So these volumes and the series leave out the new site that a vacancy's atom may take elsewhere, which its formation volume and enthalpy would include. A charged defect's values depend on where its electrons go, and have the Fermi level tied to the valence band's top unless they name the conduction band. Where a strain splits either edge, dipoles and slopes take its mean, while the series takes the highest valence state and the lowest conduction one. Under biaxial strain the crystal is a film on the named plane with a free face, and under uniaxial stress a bar along the named direction with free sides, both by linear elasticity. Slopes are for the printed orientation under each equivalent plane or direction. The series takes at each sign the one that lowers the energy most, as if the defect could turn. The values hold only for the printed form and its copies under the host's symmetry. Any form on an unlike site or along an unlike bond wasn't strained, though it can lie close in energy and have slopes of the other sign.", "notes": ["By the search it can also take the charge 0, +1 and +3, at which it wasn't strained."], "host_crystal": {"space_group": "Ia-3", "a_b_c_Å": {"HSE06": [9.825, 9.825, 9.825], "DD-r²SCAN": [9.799, 9.799, 9.799], "r²SCAN": [9.834, 9.834, 9.834]}, "volume_per_atom_Å3": {"HSE06": 11.85, "DD-r²SCAN": 11.76, "r²SCAN": 11.89}, "bulk_modulus_GPa": {"HSE06": 182, "DD-r²SCAN": 192, "r²SCAN": 182}, "elastic_constants_in_HSE06_GPa": {"C11": 292, "C12": 128, "C44": 95}, "band_gap_eV": {"HSE06": 5.71, "DD-r²SCAN": 6.73, "r²SCAN": 4.44}, "gap_under_pressure_meV_per_GPa": {"HSE06": 8.1, "DD-r²SCAN": 8.1, "r²SCAN": 8.3}, "dipole_to_add_per_unit_charge_for_the_conduction_band_in_HSE06_eV": [1.5, 1.5, 1.5, 0.0, 0.0, 0.0]}, "states": [{"charge": -1, "net_spin_μB": 0, "structure_in_HSE06": {"point_group_within_0.1_Å": "1", "in_words": "One H lies between the sites, with 2 Sc at 1.99 to 2.01 Å, 1 Sc at 2.18 Å and 2 O at 2.33 Å. A site of O, which in the perfect crystal has 4 neighbours at a mean 2.12 Å, is empty, with 4 Sc at 2.02 to 2.17 Å from its middle.", "nearest_atoms_Å": ["H -0.09 -0.93 -0.26", "Sc -1.34 -0.20 1.10", "Sc 1.31 0.14 -1.21", "Sc 1.39 2.33 1.22", "Sc -0.98 -2.46 -1.54", "Sc -1.07 2.34 -0.91", "O -2.28 -1.73 -0.10", "O 0.52 -1.30 -2.48"]}, "elastic_dipole_eV": {"HSE06": [3.2, 1.9, 4.5, 0.7, -1.1, -0.1], "DD-r²SCAN": [3.4, 2.0, 4.7, 0.7, -1.2, -0.2], "r²SCAN": [3.3, 1.8, 4.7, 0.7, -1.2, -0.1]}, "relaxation_volume_Å3": {"HSE06": 2.8, "DD-r²SCAN": 2.8, "r²SCAN": 2.9}, "relaxation_volume_with_the_Fermi_level_at_the_conduction_band_Å3": {"HSE06": 1.5, "DD-r²SCAN": 1.5, "r²SCAN": 1.6}, "slopes_of_the_formation_energy": {"meV_per_%_of_biaxial_strain": {"(0 0 1)": {"HSE06": -12, "DD-r²SCAN": -12, "r²SCAN": -8}, "(0 1 0)": {"HSE06": -61, "DD-r²SCAN": -63, "r²SCAN": -64}, "(1 0 0)": {"HSE06": -36, "DD-r²SCAN": -37, "r²SCAN": -36}}, "meV_per_%_of_strain_under_uniaxial_stress": {"[1 1 0]": {"HSE06": -3, "DD-r²SCAN": -2, "r²SCAN": -2}, "[1 -1 0], [0 1 -1]": {"HSE06": -6, "DD-r²SCAN": -6, "r²SCAN": -5}, "[1 0 -1]": {"HSE06": -37, "DD-r²SCAN": -38, "r²SCAN": -39}, "[1 0 1]": {"HSE06": -10, "DD-r²SCAN": -10, "r²SCAN": -10}, "[0 1 1]": {"HSE06": -22, "DD-r²SCAN": -22, "r²SCAN": -22}}}}], "agreement_of_the_methods": "Each of the defect's volumes and slopes has 3 methods. Of the 8 that aren't close to zero, they agree on every sign, and their range is a median 4% of the largest size.", "series_in_HSE06": {"hydrostatic_pressure": {"volume_change_%": [-1.5, 0.0, 1.5], "pressure_GPa": [2.83, 0.0, -2.64], "band_gap_eV": [5.734, 5.712, 5.69], "charge_-1": {"change_in_formation_energy_meV": [45, 0, -50], "mean_distance_from_H_to_its_3_nearest_Sc_Å": [2.055, 2.061, 2.066], "mean_distance_from_an_empty_site_of_O_to_its_neighbours_Å": [2.083, 2.097, 2.111]}}, "biaxial_strain_on_(0 0 1)_unless_another_is_named": {"strain_%": [-2.0, -1.0, 0.0, 1.0, 2.0], "stress_GPa": [-6.55, -3.17, 0.0, 2.97, 5.76], "volume_change_per_unit_strain": 1.13, "band_gap_eV": [5.673, 5.697, 5.712, 5.649, 5.582], "rise_of_the_valence_top_beyond_its_mean_slope_meV": [67, 31, 0, 46, 92], "charge_-1": {"plane": ["(0 0 1)", "(0 0 1)", null, "(0 1 0)", "(0 1 0)"], "change_in_formation_energy_meV": [-47, -20, 0, -106, -215], "mean_distance_from_H_to_its_3_nearest_Sc_Å": [2.05, 2.057, 2.061, 2.065, 2.067], "mean_distance_from_an_empty_site_of_O_to_its_neighbours_Å": [2.073, 2.085, 2.097, 2.109, 2.122]}}, "uniaxial_stress_along_[1 1 0]_unless_another_is_named": {"strain_%": [-1.0, 0.0, 1.0], "stress_GPa": [-2.39, 0.0, 2.29], "volume_change_per_unit_strain": 0.43, "band_gap_eV": [5.704, 5.712, 5.688], "rise_of_the_valence_top_beyond_its_mean_slope_meV": [15, 0, 18], "charge_-1": {"direction": ["[1 1 0]", null, "[1 0 -1]"], "change_in_formation_energy_meV": [-13, 0, -54], "mean_distance_from_H_to_its_3_nearest_Sc_Å": [2.05, 2.061, 2.065], "mean_distance_from_an_empty_site_of_O_to_its_neighbours_Å": [2.089, 2.097, 2.103]}}}, "run_times": ["HSE06 relaxation and search for lower states of the perfect supercell, in the DFT code (160 atoms): 33 s on one H200.", "HSE06 relaxation and search for lower states, in the DFT code (160 atoms): 38 s on one H200.", "HSE06 relaxations and searches for lower states under strain of the perfect supercell, in the DFT code, 5 runs (160 atoms): 60 to 115 s each on one H200.", "HSE06 relaxations and searches for lower states under strain, in the DFT code (160 atoms): 276 s on one H200.", "DD-r²SCAN relaxation and search for lower states of the perfect supercell, in the DFT code (160 atoms): 51 s on one H200.", "DD-r²SCAN relaxation and search for lower states, in the DFT code (160 atoms): 68 s on one H200.", "r²SCAN relaxation and search for lower states of the perfect supercell, in the DFT code (160 atoms): 311 s on 8 vCPUs (AMD EPYC).", "r²SCAN relaxation and search for lower states, in the DFT code (160 atoms): 976 s on 8 vCPUs (Intel Xeon)."]}